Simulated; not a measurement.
{"series": "Adsorption of EtSH on GaN(10-10)", "what_changes": "how the surface is ended", "about": "These values are gathered from the members' own records, and the series may have further members that aren't given here. A pair of members is compared in the methods that have both. The methods disagree on it if two put it in opposite orders, each by more than any stated margin, and it's otherwise too close to tell if one is within that margin. Signs are counted likewise. A percentage is null where the mean size is within the margin. Agreement between methods doesn't show that they're right.", "quantities": [{"quantity": "adsorption energy, in eV", "methods_and_checks": ["Plane-wave PAW DFT, with one adsorbate in a periodic slab's cell. A learned potential proposed the poses, r²SCAN+rVV10 relaxed the best, and the other functionals took its lowest structure, which they relaxed again on metals and left as it was elsewhere, so another form may be lower in them. Each value is for the lowest structure found in which the adsorbate stays whole, counted from the clean slab and the free adsorbate, and is negative for binding. A member that reacted in every start, or in effect in its lowest structure, is missing. Reactions weren't searched for and no barrier was calculated, so a member with no remark on a lower product may be only metastable too. Members can also differ in their cell, as each one's coverage shows, and unlike surfaces in their slab's thickness and in how fully they're ended."], "members": [{"member": "bare GaN(10-10)", "note": "1.0 per nm²; S bonded to the surface's Ga at 2.46 Å; the search also met a lower product of a reaction, at -2.85 eV in r²SCAN+rVV10; its class is unchecked against measurements", "r²SCAN+rVV10": -1.31, "rev-vdW-DF2": -1.17, "RPBE-D3": -1.18, "HSE06-D3": -1.37, "ωB97M-V": -1.28}, {"member": "GaN(10-10), with one F on each top Ga and one H on each top N", "note": "1.0 per nm²; hydrogen-bonded; its class is unchecked against measurements", "r²SCAN+rVV10": -0.75, "rev-vdW-DF2": -0.63, "RPBE-D3": -0.67, "HSE06-D3": -0.76, "ωB97M-V": -0.75}, {"member": "GaN(10-10), with one NH₂ on each top Ga and one H on each top N", "note": "1.0 per nm²; hydrogen-bonded; its class is unchecked against measurements", "r²SCAN+rVV10": -0.52, "rev-vdW-DF2": -0.44, "RPBE-D3": -0.51, "HSE06-D3": -0.55, "ωB97M-V": -0.48}, {"member": "GaN(10-10), with one OH on each top Ga and one H on each top N", "note": "1.0 per nm²; hydrogen-bonded; its class is unchecked against measurements", "r²SCAN+rVV10": -0.54, "rev-vdW-DF2": -0.43, "RPBE-D3": -0.47, "HSE06-D3": -0.55, "ωB97M-V": -0.53}], "agreement": {"margin": 0.05, "all methods": {"on_each_member's_sign": {"agree": 4, "disagree": 0}, "on_each_pair's_order": {"agree": 5, "disagree": 0, "too_close_to_tell": 1}}, "rev-vdW-DF2 against r²SCAN+rVV10": {"on_each_member's_sign": {"agree": 4, "disagree": 0}, "on_each_pair's_order": {"agree": 5, "disagree": 0, "too_close_to_tell": 1}, "mean_difference": 0.113, "mean_absolute_difference_as_percent_of_the_mean_size": 14.4, "mean_absolute_difference_in_changes_between_members_as_percent_of_their_mean_size": 7.4}, "RPBE-D3 against r²SCAN+rVV10": {"on_each_member's_sign": {"agree": 4, "disagree": 0}, "on_each_pair's_order": {"agree": 5, "disagree": 0, "too_close_to_tell": 1}, "mean_difference": 0.0725, "mean_absolute_difference_as_percent_of_the_mean_size": 9.3, "mean_absolute_difference_in_changes_between_members_as_percent_of_their_mean_size": 14.3}, "HSE06-D3 against r²SCAN+rVV10": {"on_each_member's_sign": {"agree": 4, "disagree": 0}, "on_each_pair's_order": {"agree": 5, "disagree": 0, "too_close_to_tell": 1}, "mean_difference": -0.0275, "mean_absolute_difference_as_percent_of_the_mean_size": 3.5, "mean_absolute_difference_in_changes_between_members_as_percent_of_their_mean_size": 6.6}, "ωB97M-V against r²SCAN+rVV10": {"on_each_member's_sign": {"agree": 4, "disagree": 0}, "on_each_pair's_order": {"agree": 5, "disagree": 0, "too_close_to_tell": 1}, "mean_difference": 0.02, "mean_absolute_difference_as_percent_of_the_mean_size": 2.6, "mean_absolute_difference_in_changes_between_members_as_percent_of_their_mean_size": 5.4}}}]}